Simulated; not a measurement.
{"formula": "La8Bi3As3", "space_group": "C2", "property": "magnetic ground state among collinear orders", "method": {"name": "r²SCAN+rVV10", "program": "dft", "known_error": "On metals with no moment on V to Ni or in an f shell in our tests, it told rightly whether a magnet has a net moment or is an antiferromagnet in 4 of 7, gave moments to 7 of 18 that have no magnetic order, and made weak magnets' moments several times too large. Its competing phases and elements may have used any of our builds. Put on one zero, their energies agreed within 0.13 meV per atom in nine of ten, but about one magnetic run in fifty ended in another state."}, "notes": ["The moments are spins alone, and a site's is that within a sphere whose radius is about 0.4 of its atom's shortest bond.", "A label such as La1 counts that element's sites, in the structure's order.", "The values with spin–orbit coupling rest on a further run, with no atom moved and the spins started along c. All the others leave it out."], "caution": "Some of these results are doubtful; see the notes after them.", "structure": {"cell": {"a": 13.419, "b": 9.46, "c": 9.478, "beta": 134.19}, "sites": [["La", "4c", 0.0755, 0, 0.4023], ["La", "4c", 0.0828, 0.381, 0.2785], ["La", "4c", 0.1585, 0.6235, 0.7101], ["La", "4c", 0.1892, 0.7715, 0.1329], ["Bi", "2a", 0, 0.0804, 0], ["Bi", "4c", 0.2426, 0.4438, 0.1084], ["As", "2b", 0, 0.3085, 0.5], ["As", "4c", 0.1262, 0.6942, 0.3695]], "relaxed_in": "r²SCAN+rVV10", "starting_structure": "a guess, made by putting other elements into another crystal's structure, and relaxing or resizing it with learned potentials"}, "values": {"magnetic_order": "ferromagnetic", "kind_of_order_is_decided_in_this_method": false, "net_moment_μB_per_formula_unit": 0.89, "magnetisation_T": 0.024, "site_moments_μB": {"La1": 0.05, "La2": 0.04, "La3": 0.03, "La4": 0.04}, "spin_polarisation_at_fermi_level_percent": -8, "with_spin_orbit": {"net_spin_moment_μB_per_formula_unit": 1.1}, "without_it_on_the_same_k_points": {"net_spin_moment_μB_per_formula_unit": 1.13}}, "ground_state": {"method": "r²SCAN+rVV10", "program": "dft", "energy_above_hull_meV_per_atom": 53}, "notes_on_the_results": {"notes": ["The polarisation is averaged over about 0.1 eV, and is negative since it favours the minority spin.", "The magnetic order is undecided, since a rougher run with opposed spins, which are slight within the atomic spheres, ended near or below parallel spins and wasn't followed up. The values are for the lowest of the other states. DFT often gives a metal weak moments that the real one lacks, so this one's may not be real.", "No state is clearly lower than this one, of those found from ten collinear starts. One rougher run, whose opposed spins are slight within the atomic spheres, ended 0.3 meV per La below parallel spins, and isn't counted among the other states."]}}